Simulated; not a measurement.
{"reaction": "InCp + CH3OH → In(CH3O) + CpH", "what": "Protolysis in the gas: the CH3O of CH3OH takes the place of Cp on In, and that leaves with its H.", "abbreviations": {"CpH": "cyclopentadiene, C5H6", "Cp": "cyclopentadienyl, C5H5"}, "about": "One reaction of two uncharged molecules in the gas. The first is a precursor for atomic layer or chemical vapour deposition, a fragment of one or the product of its earlier exchanges, and the other a co-reactant, etchant, by-product or radical that it may meet. Such reactions run where doses overlap, and are only analogues of those on a surface. The reaction was listed by rule, so the same pair may react faster in another way, and its molecules may never have been made. Each is taken as a monomer, though some, such as BH3 and many of Al's, dimerise. Formulas show which atoms are joined, and no multiple bonds.", "method": {"program": "PySCF 2.15.1, in Gaussian basis sets with density fitting. Elements beyond Kr have scalar-relativistic core potentials, and lighter ones no relativity.", "search": "The learned potential OrbMol-v2 searched each molecule's shapes, conformers and spins. It sought the path from random guesses with the bonds half made, and by drawing the free molecules together, and followed each saddle down on both sides. Isomers of one complex are taken to interconvert freely.", "structures": "The lowest few forms of each molecule and the lowest path's saddles were relaxed in ωB97X-D3(BJ), in def2-TZVP with def2-SVP on C and H. So were that path's intermediates, and the reactants' complex and the deepest one where the potential binds them by over 34 kJ/mol, in one whole spin. That functional also gave the harmonic vibrations (by finite differences), the dipoles, the Mayer bond orders and the Hirshfeld charges, whose free atoms are spherical, spin-restricted Hartree–Fock ones.", "energies": "Single points on those structures in def2-TZVPD, with no counterpoise correction. ωB97M-V is the main method, and each molecule has the spin that is lowest in it. Open shells are unrestricted, and so is a singlet saddle, pair's complex or molecule with a partly filled d shell, where ωB97X-D3(BJ) finds that lower. Those states were tested for stability only in that functional, from which the others start. The d⁰ molecules of Cr, Ru and Os were tested too, unless a doubt says otherwise, but are taken as open shells only where all four functionals prefer that by 8 kJ/mol or more, since exact exchange favours it. Other singlet molecules are restricted and untested. r²SCAN has no exact exchange, and usually puts barriers too low. Spin–orbit coupling is left out, but for the levels of free O, OH and halogen atoms, which are from separate first-order PBE0 runs in our DFT code.", "CCSD(T)": "On restricted Hartree–Fock orbitals with a frozen core, in def2-TZVPP, plus MP2's change on going to def2-QZVPP. It isn't extrapolated to a complete basis. Transition metals' outer s and p shells, and the d shells of Ga to Br and In to I, are correlated in these valence bases with no counterpoise correction, which overbinds their saddles and complexes (by up to 26 kJ/mol, or 39%, in a few tests in MP2).", "thermal_terms": "Ideal gases at 1 bar, of rigid rotors with unscaled harmonic vibrations, each in one conformer. The entropy of modes under about 100 cm⁻¹ is damped by Grimme's formula. All the methods share these terms.", "rates": "Transition-state theory from the free reactants over each saddle, with Eckart's tunnelling. That is in series with their meeting, as hard spheres 5 Å across, and with the products' parting, by detailed balance with such a meeting (or for a single product, with its falling apart at kT/h). They're forward rates, in the limit of high pressure, with any complex in a steady state. An error of 10 kJ/mol changes one eightfold at 300 °C. The shared entropies' error can be tenfold too, and isn't in the spread."}, "known_errors": ["Against measurements on small molecules, ωB97M-V missed three of our five marks. Its reaction enthalpies are off by 7 kJ/mol on average (8%) in 27 cases with no transition metal, which passed, and by 20 (24%) in 14 with one, which missed. Its 16 rates of abstraction are off threefold on average, which passed. Its 12 other rates are off twentyfold, and their changes between like cases by 106%, which missed. The worst are its only two of transition metals: Ti(NMe2)4 with NH3 is ten million times too slow, for no known reason, and Fe(CO)4 with H2, which changes spin, 20,000 times too fast. Its 20 activation energies are off by 7 kJ/mol (42%), which missed. In that order CCSD(T), which lacks that Ti case, is off by 6%, 16%, elevenfold, eightfold and 21%. Four more cases have no calculated rate. Nearly all the rates are of silanes and germanes, and none is of Mo, W, Ru, Rh or Ir, nor of an exchange between centres, a silylation, an addition to an oxo or a transfer of O.", "In 47 random cases with a rate, most of them small, a separate search from other random starts gave one over ten times higher in 1 (2%), by 300,000 times, and over ten times lower in 2.", "DFT refines only the potential's lowest saddle for a stage, unless that fails. "], "molecules": {"InCp": {"spin": "singlet", "reacting_bonds": ["In–C 2.59 Å, order 0.27; summed over that group's 5 donor atoms, 1.35"], "charges_e": ["In +0.23"], "dipole_D": 0.81, "symmetry_number": 5}, "CH3OH": {"spin": "singlet", "reacting_bonds": ["H–O 0.96 Å, order 0.98"], "dipole_D": 1.78, "symmetry_number": 1}, "In(CH3O)": {"spin": "singlet", "reacting_bonds": ["In–O 2.01 Å, order 0.86"], "charges_e": ["In +0.36"], "dipole_D": 1.56, "symmetry_number": 1}, "CpH": {"spin": "singlet", "reacting_bonds": ["H–C 1.11 Å, order 0.92"], "dipole_D": 0.49, "symmetry_number": 2}}, "reaction_enthalpy_at_298_K_kJ_mol": {"ωB97M-V": 69.5, "PW6B95-D3(BJ)": 77.2, "PBE0-D3(BJ)": 74.0, "r²SCAN-D4": 70.4, "CCSD(T)": 76.8, "range": "7.7 kJ/mol, 10% of their mean size", "signs": "agree"}, "of_which_zero_point_kJ_mol": -3.2, "reaction_entropy_at_298_K_J_mol_K": 27.2, "ωB97M-V_reaction_free_energy_at_1_bar_kJ_mol": {"100 °C": 59.8, "200 °C": 58.1, "300 °C": 56.5, "400 °C": 55.1}, "paths": [{"whole_spin": "singlet", "tries": 128, "path": "The lowest found. A lower one may exist.", "stages": [{"saddle_between": "the reactants' complex and the products' complex, by descents on the potential, whose saddle is like this one", "imaginary_mode_cm-1": "1007i", "enthalpy_over_the_free_reactants_at_298_K_kJ_mol": {"ωB97M-V": 62.0, "PW6B95-D3(BJ)": 66.3, "PBE0-D3(BJ)": 48.7, "r²SCAN-D4": 37.5, "CCSD(T)": 65.2, "range": "28.8 kJ/mol, 51% of their mean size", "signs": "agree"}, "of_which_zero_point_kJ_mol": -10.2, "entropy_at_298_K_J_mol_K": -139.8, "parting": ["In–C 2.84 Å, order 0.18; summed over that group's 5 donor atoms, 0.51", "H–O 1.33 Å, order 0.32"], "forming": ["In–O 2.16 Å, order 0.50", "H–C 1.31 Å, order 0.58"], "charge_on_the_first_reactants_atoms_e": 0.13, "structure_Å": "In 0.00 0.00 0.00; C 1.13 2.53 -1.03; H 0.23 3.13 -1.18; C 1.56 1.44 -1.89; H 1.05 1.10 -2.80; C 2.75 0.95 -1.39; H 3.34 0.13 -1.81; C 3.07 1.65 -0.15; H 4.09 1.76 0.22; C 2.06 2.69 -0.03; H 2.02 3.44 0.77; C 1.60 0.36 2.65; H 0.55 0.37 2.99; H 2.16 -0.31 3.32; H 2.00 1.39 2.77; O 1.73 -0.07 1.31; H 2.52 0.76 0.65"}]}], "rates": {"°C": [100, 200, 300, 400], "log10_rate_constant_cm3_per_molecule_and_s": {"ωB97M-V": [-22.5, -20.6, -19.3, -18.4], "PW6B95-D3(BJ)": [-23.1, -21.1, -19.7, -18.7], "PBE0-D3(BJ)": [-20.6, -19.1, -18.1, -17.4], "r²SCAN-D4": [-19.1, -17.9, -17.1, -16.5], "CCSD(T)": [-22.9, -20.9, -19.6, -18.6], "range": [4.0, 3.2, 2.6, 2.2]}, "ωB97M-V_log10_chance_per_collision": [-13.1, -11.3, -10.0, -9.1], "ωB97M-V_limited_at_300_°C_by": "a saddle", "ωB97M-V_tunnelling_factor_at_the_highest_saddle": [1.0, 1.0, 1.0, 1.0]}, "run_times": ["search over shapes, conformers and spins, with the learned potential OrbMol-v2, 4 runs (6 to 11 atoms): 12 to 43 s each on 4 vCPUs (AMD EPYC).", "ωB97X-D3(BJ) relaxations and vibrations, and single points in four functionals, in PySCF, 4 runs (6 to 11 atoms): 31 to 326 s each on 4 vCPUs (AMD EPYC, Intel Xeon).", "search for a reaction's path, with the learned potential OrbMol-v2, 2 runs (17 atoms): 238 to 409 s each on 16 vCPUs (AMD EPYC, Intel Xeon).", "ωB97X-D3(BJ) saddle search and vibrations, and single points in four functionals, in PySCF (17 atoms): 659 s on 8 vCPUs (AMD EPYC).", "CCSD(T) in a triple-zeta basis, and MP2 in that and a quadruple-zeta one, in PySCF (17 atoms): 3,057 s on 32 vCPUs (AMD EPYC).", "CCSD(T) in a triple-zeta basis, and MP2 in that and a quadruple-zeta one, in PySCF (11 atoms): 624 s on 16 vCPUs (Intel Xeon).", "CCSD(T) in a triple-zeta basis, and MP2 in that and a quadruple-zeta one, in PySCF, 2 runs (6 atoms): 21 to 100 s each on 4 vCPUs (AMD EPYC, Intel Xeon).", "CCSD(T) in a triple-zeta basis, and MP2 in that and a quadruple-zeta one, in PySCF (11 atoms): 295 s on 8 vCPUs (AMD EPYC)."]}